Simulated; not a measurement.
{"property": "binding of a point defect to a dislocation", "host": "Ta", "host_structure": "bcc", "dislocation": "⟨100⟩ edge dislocation", "burgers_vector": "⟨100⟩, 3.28 Å long", "line": "⟨011⟩", "glide_plane": "{011}", "defect": "Ru in place of Ta", "series": ["Substitutes for Ta, and its vacancy, at the ⟨100⟩ edge dislocation in Ta, by defect", "Ru in place of Ta at the dislocations of Ta, by dislocation", "Substitutional Ru at the ⟨100⟩ edge dislocation in bcc elements, by host"], "definition": "The defect's energy in the perfect crystal less that at its best place found at the core, each over the same cell without it, so that a positive value means attraction. The defect is defined by the atoms added and removed, and may take any shape.", "cell": "A periodic cell of 408 atoms, 9.3 Å long along the line, has two straight dislocations of opposite sign. Each lies 19 Å from the nearest other, and the cell was strained to cancel its mean normal stresses across the line, which leaves shear stresses of up to 0.1 GPa. One dislocation takes the defect.", "method": "Plane-wave PAW DFT in our DFT code, at 0 K, with no vibrations or spin–orbit coupling. Every run has a cutoff of 330 eV (the middle of its fade, and below the program's default for many elements), with our DFT code's larger frozen core for Ta, and Gaussian smearing of 0.25 eV. PBEsol relaxed the structures, at its own lattice. The values in r²SCAN and RPBE are single points on those, scaled to each one's own volume. Each supercell's energy follows our DFT code's search for lower electronic states, magnetic ones included. The reference is a perfect supercell of 252 atoms with the same length along the line. Forces are under 0.02 eV/Å, with the atoms over 11 Å across the line from the defect held, on a 1×1×2 k-mesh that is shifted by a quarter step. Half-shifted meshes of 2×2×7 and 3×3×7 in the two cells, run from the same moments with no new search, change PBEsol's binding by +0.00 eV, which is added to each method's value. They also decide between places within 0.08 eV.", "search": "At the core the learned potential PET-MAD made 47 relaxations, from unlike sites and from random leaps. DFT relaxed 4 structures: the lowest of those and some sites picked for their strain or bonding. The perfect crystal was searched likewise, with 1 in DFT.", "known_errors": "This kind of calculation narrowly missed its check against measurements. r²SCAN gave 9 of 13 bindings within a factor of 1.5 (median error 18%), while H in Al, N in Fe, O in Ta and Ag in Al were 36 to 70% too weak. Differences between like cases had 13 of 16 signs right, but a median error of 53%, where 50% was allowed. That covers only the hosts Al, Fe, Ni, Cu, Ag, Ta and W. In a test with embedded-atom potentials, this cell bound a vacancy 25% more strongly in W and 1% more strongly in Fe than a cell over twice as wide. In 5 DFT repeats, a line at least half as long again changed the binding by 0.015 eV (3%) on average. In 11 random cases, a search twice as wide and from another seed changed none by over 0.03 eV (3%). On nine bindings in Al, Cu, Mo and W, eight of them in smaller cells, r²SCAN in VASP differed by 0.012 eV (2%) on average, and by at most 0.035 eV (9%). On 27 in Al, Nb and Ta it differed by 0.029 eV (4%) on average, and most for Fe, whose moments differed too: by 0.12 eV (14%) in Ta, and by 0.23 eV in Nb, where our DFT code found no binding. In 58 tests of r²SCAN, PBEsol and RPBE on small cells, these settings gave forces within 0.5% of those at 600 eV with the default cores.", "binding_energy_eV": {"PBEsol": 0.7, "r²SCAN": 0.73, "RPBE": 0.72}, "agreement": "All find attraction. They span 0.03 eV, or 4% of their mean size.", "by_place": {"about": "PBEsol's binding at each unlike place that it relaxed, on the relaxations' mesh, plus the finer meshes' change of the best place's binding. So the other rows can be 0.1 eV off.", "columns": ["x from the core's middle (Å)", "y", "the clean site's volume (% over the crystal's)", "nearest atoms", "binding (eV)"], "rows": [[0.3, -1.2, -9.6, "11 Ta at 2.57–3.16 Å", 0.7], [-1.1, -1.2, -3.0, "11 Ta at 2.58–3.19 Å", 0.6], [-13.6, -0.2, 0.0, "14 Ta at 2.77–3.31 Å", -0.03, "between the dislocations"], [1.3, 1.6, 23.6, "6 Ta at 2.51–3.04 Å", -0.74]]}, "structures_in_PBEsol": {"about": "Of the main states. Atoms are given in Å from the guest, with z along the line, and at the core y normal to {011}. The crystal's nearest neighbours are 2.84 Å apart. A Löwdin charge depends on its basis, and suits only a comparison of the two places.", "clean_core": {"atoms_unlike_the_crystal's_by_common_neighbour_analysis_in_4.64_ang_of_line": {"other": 10}}, "at_the_core": {"ang_from_the_core's_middle": 1.3, "side": "the extra half-plane's (compressed)", "clean_site's_Voronoi_volume_percent_over_the_crystal's": -9.6, "nearest_atoms": "11 Ta at 2.57–3.16 Å", "ang_off_its_site": 0.08, "host_atoms_that_moved_over_0.3_bonds": 0, "Lowdin_charge_e": 0.16, "moment_added_to_the_cell_muB": 0.0, "atoms": ["Ru 0.00 0.00 0.00", "Ta -1.54 -2.06 0.00", "Ta 1.59 -2.05 0.00", "Ta 0.43 2.58 -0.01", "Ta -1.35 0.31 -2.25", "Ta -1.35 0.31 2.25", "Ta 1.40 0.39 2.24", "Ta 1.40 0.39 -2.24", "Ta -2.83 0.60 0.00", "Ta 2.92 0.54 0.00", "Ta 0.03 -2.13 2.33", "Ta 0.03 -2.13 -2.33"]}, "in_the_perfect_crystal": {"nearest_atoms": "14 Ta at 2.78–3.31 Å", "ang_off_its_site": 0.0, "host_atoms_that_moved_over_0.3_bonds": 0, "Lowdin_charge_e": 0.18, "moment_added_to_the_cell_muB": 0.0, "atoms": ["Ru 0.00 0.00 0.00", "Ta 1.60 2.27 0.00", "Ta -1.60 -2.27 0.00", "Ta -1.61 2.27 0.00", "Ta 1.61 -2.27 0.00", "Ta 1.61 0.00 2.28", "Ta -1.61 0.00 -2.28", "Ta 1.61 0.00 -2.28", "Ta -1.61 0.00 2.28", "Ta 0.00 2.33 2.34", "Ta 3.30 0.00 0.00", "Ta 0.00 -2.33 -2.34", "Ta -3.30 0.00 0.00", "Ta 0.00 -2.33 2.34", "Ta 0.00 2.33 -2.34"]}}, "run_times": ["PBEsol relaxation of the host alone in the dipole's cell, with a search for lower electronic states, in our DFT code (408 atoms): 94 s on one H100.", "a search of a defect's sites and shapes, with the learned potential PET-MAD, 2 runs (252 to 408 atoms): 80 to 202 s each on 16 vCPUs (AMD EPYC).", "PBEsol relaxation of the defect in the dipole's cell, with a search for lower electronic states, in our DFT code, 4 runs (408 atoms): 91 to 94 s each on one H100.", "PBEsol single point of the host alone in the dipole's cell, on a finer mesh, in our DFT code (408 atoms): 31 s on one H100.", "PBEsol single point of the defect in the dipole's cell, on a finer mesh, in our DFT code (408 atoms): 30 s on one H100.", "r²SCAN single point of the defect in the dipole's cell, with a search for lower electronic states, in our DFT code (408 atoms): 136 s on one H100.", "r²SCAN single point of the host alone in the dipole's cell, with a search for lower electronic states, in our DFT code (408 atoms): 131 s on one H100.", "RPBE single point of the defect in the dipole's cell, with a search for lower electronic states, in our DFT code (408 atoms): 71 s on one H100.", "RPBE single point of the host alone in the dipole's cell, with a search for lower electronic states, in our DFT code (408 atoms): 87 s on one H100.", "PBEsol relaxation of the host alone in the perfect supercell, with a search for lower electronic states, in our DFT code (252 atoms): 33 s on one H100.", "PBEsol relaxation of the defect in the perfect supercell, with a search for lower electronic states, in our DFT code (252 atoms): 36 s on one H100.", "PBEsol single point of the host alone in the perfect supercell, on a finer mesh, in our DFT code (252 atoms): 27 s on one H100.", "PBEsol single point of the defect in the perfect supercell, on a finer mesh, in our DFT code (252 atoms): 22 s on one H100.", "r²SCAN single point of the defect in the perfect supercell, with a search for lower electronic states, in our DFT code (252 atoms): 54 s on one H100.", "r²SCAN single point of the host alone in the perfect supercell, with a search for lower electronic states, in our DFT code (252 atoms): 57 s on one H100.", "RPBE single point of the defect in the perfect supercell, with a search for lower electronic states, in our DFT code (252 atoms): 32 s on one H100.", "RPBE single point of the host alone in the perfect supercell, with a search for lower electronic states, in our DFT code (252 atoms): 38 s on one H100."]}